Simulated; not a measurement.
{"material": "Pnma GeS(100) on F-43m BAs(110)", "family": "junctions of semiconductors and insulators", "design": {"substrate": "BAs", "film": "GeS", "fit": 1}, "method": "One abrupt interface between two stoichiometric slabs in vacuum, at 0 K, with the film strained to the substrate. Indices are on the axes of each space group's standard setting. Each crystal was relaxed beforehand in r²SCAN+rVV10 in VASP. The learned potential PET-MAD ranked its faces and endings, and with D3 chose the arrangement, and but for magnetic metals and some other magnets set the film's thinning and inner displacements and each slab's far face, which DFT holds as they are. r²SCAN+rVV10 in our DFT code (PAW, 480 eV, dipole correction) relaxed up to 6 Å on each side of the interface, and the same atoms of each slab alone, for up to three pairs of endings. The values are those of the pair with the highest work of separation less the cost of its two cuts, which is the potential's less what the bare slabs gain in DFT. Band edges are those of the unstrained bulk crystals in HSE06, plus any spin–orbit shift from r²SCAN in VASP, lined up by the atoms' potentials in each slab's middle, and followed to the interface along any field there.", "check_against_measurements": {"summary": "The valence offsets were compared with published measurements on 103 pairs, whatever face was measured, and the conduction offsets on 40, many of them derived from measured gaps. They were 0.91 and 0.93 eV off (root mean square). Half of the valence offsets were within 0.38 eV, but 19 missed by over 1 eV, and the worst by 3.9 eV. Sorted afterwards, those with a face that is said to be made neutral by a partly filled plane, or with a warning of a field, did no better than predicting no change, and those with a gap of over 6 eV were about 1.2 eV off. The work and the dipole are unchecked. About a fifth of the library was added after this comparison: most of its magnets, ordered alloys and semimetals, every crystal of over 24 atoms, and those with Pr, Nd or a noble gas.", "properties": {"valence offset": {"bar": "missed, with a mean error in a change of 0.92 eV, against a bar of 0.35 and 1.76 for predicting no change", "least_change_taken_as_resolved": "0.95 eV"}, "conduction offset": {"bar": "missed, with a mean error in a change of 0.70 eV, against a bar of 0.35 and 1.42 for predicting no change", "least_change_taken_as_resolved": "0.95 eV"}}}, "known_limit": "Our DFT code often warns that a k-mesh, which is shifted off Γ, lacks the crystal's symmetry. For 107 bulk crystals with that warning, the HSE06 gaps were within 0.1 eV of VASP's. Its effect on the slabs is untested.", "warnings": ["Nothing tests how far the two crystals would react in time, or whether this interface could be grown. Other faces, endings or oxygen contents can give very different values."], "caution": "Some of these results are doubtful; see the notes after them.", "substrate": {"formula": "BAs", "space_group": "F-43m", "lattice_lengths_A": [4.78, 4.78, 4.78], "face": "(110)", "cells_in_the_ending": 1, "outer_planes_before_relaxing": "BAs, BAs at 1.7 Å", "on_the_relaxed_bare_face": "each element's outermost atom lies at a depth of 0.0 Å for As and 0.5 Å for B", "hse06_gap_eV": 1.75, "r2scan_rvv10_gap_without_spin_orbit_coupling_eV": 1.34, "spin_orbit_coupling_included": true, "bare_ionisation_energy_eV": 5.45, "bare_electron_affinity_eV": 3.69}, "film": {"formula": "GeS", "space_group": "Pnma", "lattice_lengths_A": [10.519, 3.602, 4.409], "face": "(100)", "cells_in_the_ending": 1, "outer_planes_before_relaxing": "GeS, GeS at 2.5 Å", "on_the_relaxed_bare_face": "each element's outermost atom lies at a depth of 0.0 Å for Ge and 0.3 Å for S", "note": "The lattice lengths are the unstrained crystal's, and the bare levels the strained film's.", "hse06_gap_eV": 1.69, "r2scan_rvv10_gap_without_spin_orbit_coupling_eV": 1.3, "spin_orbit_coupling_included": true, "bare_ionisation_energy_eV": 5.17, "bare_electron_affinity_eV": 3.48}, "fit": "4 cells of GeS(100) on 4 of BAs(110), with [011] along [1-1-2], in 64.6 Å² and 192 atoms; the film is strained by +3.5% and −1.7% in the plane and −0.4% along its normal", "values": {"valence_offset_eV": -0.39, "conduction_offset_eV": -0.45, "work_of_separation_J_per_m2": 0.84, "shortest_distance_across_A": 1.91, "interface_dipole_eV": -0.66, "alignment": "staggered (type II), with the lower conduction edge in GeS and the higher valence edge in BAs"}, "standard_errors": {}, "definitions": {"valence_offset_eV": "The film's valence edge less the substrate's.", "conduction_offset_eV": "The film's conduction edge less the substrate's.", "work_of_separation_J_per_m2": "The energy to part the interface into two relaxed slabs, with the film still strained.", "shortest_distance_across_A": "The shortest distance between an atom of the substrate and one of the film.", "interface_dipole_eV": "How far joining raises the film's levels against the substrate's, from where a common vacuum level puts them."}, "search": ["the learned potential PET-MAD, with D3's dispersion, relaxed 32 placings, and has a work of separation of 0.57 J/m² for this one", "BAs ends, before relaxing and in one cell of its face, in BAs, BAs at 1.7 Å", "GeS ends, before relaxing and in one cell of its face, in GeS, GeS at 2.5 Å"], "other_endings": [], "bonding": "shortest distance across 1.91 Å (S–B, the film's atom first); contacts within 1.17 times their covalent radii and 0.7 Å of both atoms' shortest: S–B 3.1 per nm² at 1.91–1.95 Å, Ge–B 1.5 per nm² at 2.18 Å, Ge–As 4.6 per nm² at 2.54–2.68 Å", "structure": {"cell_A": [[3.38, 4.78, 0.0], [-10.141, 4.78, 0.0], [0.0, 0.0, 64.0]], "symbols": "B As B As B As B As B As B As B As B As B As B As B As B As B As B As B As B As B As B As B As B As B As B As B As B As B As B As B As B As B As B As B As B As B As B As B As B As B As B As B As B As B As B As B As B As B As B As B As B As B As B As B As B As B As B As B As B As Ge S S Ge Ge S S Ge Ge S S Ge Ge S S Ge Ge S S Ge Ge S S Ge Ge S S Ge Ge S S Ge Ge S S Ge Ge S S Ge Ge S S Ge Ge S S Ge Ge S S Ge Ge S S Ge Ge S S Ge Ge S S Ge Ge S S Ge Ge S S Ge Ge S S Ge Ge S S Ge", "substrate_atoms": 112, "positions_from_the_learned_potential_A": [[-5.07, 6.9, 8.17], [-6.76, 5.9, 7.64], [-6.76, 9.56, 9.47], [-5.07, 8.39, 9.48], [-5.07, 7.16, 11.19], [-6.76, 5.97, 11.17], [-6.76, 4.78, 12.86], [-5.07, 8.37, 12.86], [-5.07, 7.17, 14.55], [-6.76, 5.98, 14.55], [-6.76, 4.78, 16.24], [-5.07, 8.37, 16.24], [-5.07, 7.17, 17.93], [-6.76, 5.98, 17.93], [-6.76, 9.56, 19.62], [-5.07, 8.37, 19.62], [-5.07, 7.17, 21.31], [-6.76, 5.98, 21.31], [-6.76, 4.78, 23.0], [-5.07, 8.37, 23.0], [-5.07, 7.17, 24.69], [-6.76, 5.98, 24.69], [-6.77, 4.78, 26.39], [-5.07, 8.35, 26.39], [-5.1, 7.13, 28.07], [-6.77, 5.96, 28.09], [-6.78, 4.73, 29.77], [-5.05, 8.23, 29.8], [-1.69, 6.9, 8.17], [-3.38, 5.9, 7.64], [-6.76, 4.78, 9.47], [-5.07, 3.61, 9.48], [-1.69, 7.16, 11.19], [-3.38, 5.97, 11.17], [-3.38, 4.78, 12.86], [-5.07, 3.59, 12.86], [-1.69, 7.17, 14.55], [-3.38, 5.98, 14.55], [-3.38, 4.78, 16.24], [-5.07, 3.59, 16.24], [-1.69, 7.17, 17.93], [-3.38, 5.98, 17.93], [-6.76, 4.78, 19.62], [-5.07, 3.59, 19.62], [-1.69, 7.17, 21.31], [-3.38, 5.98, 21.31], [-3.38, 4.78, 23.0], [-5.07, 3.59, 23.0], [-1.69, 7.17, 24.69], [-3.38, 5.98, 24.69], [-3.38, 4.77, 26.37], [-5.08, 3.59, 26.38], [-5.09, 2.4, 28.08], [-3.38, 5.99, 28.07], [-3.38, 4.53, 29.42], [-5.06, 3.54, 29.84], [-8.45, 6.9, 8.17], [-0.0, 1.12, 7.64], [-0.0, 4.78, 9.47], [1.69, 3.61, 9.48], [-8.45, 7.16, 11.19], [0.0, 1.19, 11.17], [0.0, 0.0, 12.86], [1.69, 3.59, 12.86], [1.69, 2.39, 14.55], [-0.0, 1.2, 14.55], [0.0, 0.0, 16.24], [1.69, 3.59, 16.24], [-8.45, 7.17, 17.93], [0.0, 1.2, 17.93], [-0.0, 4.78, 19.62], [1.69, 3.59, 19.62], [1.69, 2.39, 21.31], [0.0, 1.2, 21.31], [0.0, 0.0, 23.0], [1.69, 3.59, 23.0], [1.69, 2.39, 24.69], [-0.0, 1.2, 24.69], [-6.76, 9.55, 26.37], [1.7, 3.59, 26.37], [-8.43, 7.19, 28.05], [0.01, 1.18, 28.06], [-10.01, 4.8, 29.78], [1.67, 3.65, 29.8], [-1.69, 2.12, 8.17], [-0.0, 5.9, 7.64], [-3.38, 4.78, 9.47], [-1.69, 3.61, 9.48], [-1.69, 2.38, 11.19], [0.0, 5.97, 11.17], [0.0, 4.78, 12.86], [-1.69, 3.59, 12.86], [-1.69, 2.39, 14.55], [-0.0, 5.98, 14.55], [0.0, 4.78, 16.24], [-1.69, 3.59, 16.24], [-1.69, 2.39, 17.93], [-0.0, 5.98, 17.93], [-3.38, 4.78, 19.62], [-1.69, 3.59, 19.62], [-1.69, 2.39, 21.31], [-0.0, 5.98, 21.31], [0.0, 4.78, 23.0], [-1.69, 3.59, 23.0], [-1.69, 2.39, 24.69], [0.0, 5.98, 24.69], [0.0, 4.78, 26.37], [-1.68, 3.58, 26.37], [-1.67, 2.38, 28.05], [-0.01, 6.03, 28.05], [-0.05, 4.58, 29.41], [-1.68, 3.52, 29.86], [0.03, 6.15, 56.36], [1.99, 4.74, 56.06], [-0.53, 5.95, 54.03], [-1.64, 3.75, 53.74], [-2.23, 1.74, 51.04], [0.03, 4.33, 50.74], [-2.5, 5.52, 48.68], [-0.54, 4.12, 48.39], [0.11, 6.26, 45.79], [2.06, 4.86, 45.5], [-0.47, 6.05, 43.44], [-1.58, 3.86, 43.15], [-2.23, 1.74, 40.56], [0.03, 4.33, 40.26], [-2.5, 5.52, 38.2], [-0.54, 4.12, 37.91], [0.25, 6.1, 35.19], [2.12, 4.7, 34.93], [-0.36, 6.13, 32.76], [-1.63, 3.85, 32.72], [-5.05, 8.54, 56.36], [-3.08, 7.13, 56.06], [-5.6, 8.34, 54.03], [-6.72, 6.15, 53.74], [-7.3, 4.13, 51.04], [-5.04, 6.72, 50.74], [-7.57, 7.91, 48.68], [-5.61, 6.51, 48.39], [-4.96, 8.65, 45.79], [-3.01, 7.25, 45.5], [-5.54, 8.44, 43.44], [-6.66, 6.25, 43.15], [-7.3, 4.13, 40.56], [-5.04, 6.72, 40.26], [-7.57, 7.91, 38.2], [-5.61, 6.51, 37.91], [-7.98, 4.06, 35.7], [-2.81, 7.39, 35.07], [-7.08, 5.59, 31.46], [-5.3, 7.16, 32.29], [-4.2, 4.95, 56.36], [-2.24, 3.55, 56.06], [-4.76, 4.75, 54.03], [-2.49, 7.34, 53.74], [-3.08, 5.33, 51.04], [-4.19, 3.14, 50.74], [-6.72, 4.32, 48.68], [-4.77, 2.93, 48.39], [-4.12, 5.06, 45.79], [-2.16, 3.66, 45.5], [-4.7, 4.85, 43.44], [-2.43, 7.45, 43.15], [-3.08, 5.33, 40.56], [-4.19, 3.14, 40.26], [-6.72, 4.32, 38.2], [-4.77, 2.93, 37.91], [-3.93, 5.21, 35.2], [-2.04, 3.66, 35.09], [-4.2, 5.03, 32.75], [-5.53, 2.87, 32.5], [0.87, 2.56, 56.36], [-7.31, 5.94, 56.06], [0.31, 2.36, 54.03], [2.58, 4.95, 53.74], [1.99, 2.94, 51.04], [-9.26, 5.53, 50.74], [-1.65, 1.93, 48.68], [0.3, 0.54, 48.39], [0.95, 2.67, 45.79], [-7.23, 6.05, 45.5], [0.37, 2.46, 43.44], [2.64, 5.06, 43.15], [1.99, 2.94, 40.56], [-9.26, 5.53, 40.26], [-1.65, 1.93, 38.2], [0.3, 0.54, 37.91], [1.18, 2.66, 35.42], [-7.08, 6.06, 34.99], [0.17, 2.27, 33.08], [0.9, 1.61, 31.11]], "relaxed_positions_A": [[-5.07, 6.9, 8.17], [-6.76, 5.9, 7.64], [-6.76, 9.56, 9.47], [-5.07, 8.39, 9.48], [-5.07, 7.16, 11.19], [-6.76, 5.97, 11.17], [-6.76, 4.78, 12.86], [-5.07, 8.37, 12.86], [-5.07, 7.17, 14.55], [-6.76, 5.98, 14.55], [-6.76, 4.78, 16.24], [-5.07, 8.37, 16.24], [-5.07, 7.17, 17.93], [-6.76, 5.98, 17.93], [-6.76, 9.56, 19.62], [-5.07, 8.37, 19.62], [-5.07, 7.17, 21.31], [-6.76, 5.98, 21.31], [-6.76, 4.78, 23.0], [-5.07, 8.37, 23.0], [-5.07, 7.17, 24.69], [-6.76, 5.98, 24.69], [-6.77, 4.78, 26.39], [-5.07, 8.36, 26.38], [-5.08, 7.14, 28.04], [-6.76, 5.95, 28.09], [-6.75, 4.71, 29.78], [-5.08, 8.32, 29.72], [-1.69, 6.9, 8.17], [-3.38, 5.9, 7.64], [-6.76, 4.78, 9.47], [-5.07, 3.61, 9.48], [-1.69, 7.16, 11.19], [-3.38, 5.97, 11.17], [-3.38, 4.78, 12.86], [-5.07, 3.59, 12.86], [-1.69, 7.17, 14.55], [-3.38, 5.98, 14.55], [-3.38, 4.78, 16.24], [-5.07, 3.59, 16.24], [-1.69, 7.17, 17.93], [-3.38, 5.98, 17.93], [-6.76, 4.78, 19.62], [-5.07, 3.59, 19.62], [-1.69, 7.17, 21.31], [-3.38, 5.98, 21.31], [-3.38, 4.78, 23.0], [-5.07, 3.59, 23.0], [-1.69, 7.17, 24.69], [-3.38, 5.98, 24.69], [-3.38, 4.79, 26.4], [-5.07, 3.59, 26.39], [-5.08, 2.41, 28.08], [-3.37, 5.97, 28.1], [-3.39, 4.8, 29.8], [-5.03, 3.52, 29.83], [-8.45, 6.9, 8.17], [-0.0, 1.12, 7.64], [-0.0, 4.78, 9.47], [1.69, 3.61, 9.48], [-8.45, 7.16, 11.19], [0.0, 1.19, 11.17], [0.0, 0.0, 12.86], [1.69, 3.59, 12.86], [1.69, 2.39, 14.55], [0.0, 1.2, 14.55], [0.0, 0.0, 16.24], [1.69, 3.59, 16.24], [-8.45, 7.17, 17.93], [0.0, 1.2, 17.93], [0.0, 4.78, 19.62], [1.69, 3.59, 19.62], [1.69, 2.39, 21.31], [0.0, 1.2, 21.31], [0.0, 0.0, 23.0], [1.69, 3.59, 23.0], [1.69, 2.39, 24.69], [0.0, 1.2, 24.69], [-6.75, 9.57, 26.37], [1.7, 3.6, 26.38], [-8.42, 7.21, 28.07], [0.01, 1.23, 28.05], [-10.01, 4.88, 29.77], [1.69, 3.67, 29.84], [-1.69, 2.12, 8.17], [-0.0, 5.9, 7.64], [-3.38, 4.78, 9.47], [-1.69, 3.61, 9.48], [-1.69, 2.38, 11.19], [0.0, 5.97, 11.17], [0.0, 4.78, 12.86], [-1.69, 3.59, 12.86], [-1.69, 2.39, 14.55], [0.0, 5.98, 14.55], [0.0, 4.78, 16.24], [-1.69, 3.59, 16.24], [-1.69, 2.39, 17.93], [0.0, 5.98, 17.93], [-3.38, 4.78, 19.62], [-1.69, 3.59, 19.62], [-1.69, 2.39, 21.31], [0.0, 5.98, 21.31], [0.0, 4.78, 23.0], [-1.69, 3.59, 23.0], [-1.69, 2.39, 24.69], [0.0, 5.98, 24.69], [0.01, 4.78, 26.37], [-1.69, 3.6, 26.38], [-1.67, 2.42, 28.07], [0.0, 6.04, 28.06], [-0.03, 4.62, 29.45], [-1.67, 3.55, 29.86], [-0.13, 5.69, 56.26], [1.83, 4.28, 55.96], [-0.69, 5.49, 53.94], [-1.8, 3.3, 53.64], [-2.39, 1.28, 50.94], [-0.12, 3.88, 50.65], [-2.65, 5.06, 48.59], [-0.7, 3.66, 48.3], [-0.05, 5.8, 45.7], [1.91, 4.4, 45.41], [-0.63, 5.59, 43.35], [-1.74, 3.4, 43.06], [-2.39, 1.28, 40.46], [-0.12, 3.88, 40.17], [-2.65, 5.06, 38.11], [-0.7, 3.66, 37.82], [0.2, 5.69, 35.12], [2.12, 4.33, 35.0], [-0.21, 5.56, 32.62], [-1.68, 3.53, 32.73], [-5.2, 8.08, 56.26], [-3.24, 6.67, 55.96], [-5.76, 7.88, 53.94], [-6.87, 5.69, 53.64], [-7.46, 3.67, 50.94], [-5.19, 6.27, 50.65], [-7.72, 7.45, 48.59], [-5.77, 6.05, 48.3], [-5.12, 8.19, 45.7], [-3.16, 6.79, 45.41], [-5.7, 7.98, 43.35], [-6.81, 5.79, 43.06], [-7.46, 3.67, 40.46], [-5.19, 6.27, 40.17], [-7.72, 7.45, 38.11], [-5.77, 6.05, 37.82], [-8.12, 3.58, 35.72], [-3.07, 6.78, 35.04], [-7.0, 5.57, 31.47], [-5.3, 7.25, 32.0], [-4.35, 4.5, 56.26], [-2.39, 3.09, 55.96], [-4.91, 4.29, 53.94], [-2.64, 6.88, 53.64], [-3.23, 4.87, 50.94], [-4.35, 2.68, 50.65], [-6.88, 3.87, 48.59], [-4.92, 2.47, 48.3], [-4.27, 4.6, 45.7], [-2.32, 3.2, 45.41], [-4.85, 4.39, 43.35], [-2.58, 6.99, 43.06], [-3.23, 4.87, 40.46], [-4.35, 2.68, 40.17], [-6.88, 3.87, 38.11], [-4.92, 2.47, 37.82], [-3.94, 4.76, 35.83], [-2.18, 3.25, 35.14], [-3.53, 5.71, 31.52], [-5.21, 2.51, 32.3], [0.72, 2.1, 56.26], [-7.46, 5.48, 55.96], [0.16, 1.9, 53.94], [2.43, 4.49, 53.64], [1.84, 2.48, 50.94], [-9.42, 5.07, 50.65], [-1.81, 1.48, 48.59], [0.15, 0.08, 48.3], [0.8, 2.21, 45.7], [-7.39, 5.59, 45.41], [0.22, 2.0, 43.35], [2.49, 4.6, 43.06], [1.84, 2.48, 40.46], [-9.42, 5.07, 40.17], [-1.81, 1.48, 38.11], [0.15, 0.08, 37.82], [1.15, 2.27, 35.49], [-7.17, 5.58, 35.0], [0.07, 1.95, 33.12], [0.93, 1.6, 31.13]], "largest_force_eV_per_A": 0.037}, "notes_on_the_results": {"warnings": ["The joined cell has rearranged, moving an atom of S in GeS by 3.5 Å, and another search could end elsewhere."]}, "run_times": ["structure search with the learned potential PET-MAD and D3 (192 atoms): 309 s on 16 vCPUs (AMD EPYC).", "r²SCAN+rVV10 potentials and edges of a bulk crystal in our DFT code, 2 runs (2 to 8 atoms): 4 to 6 s each on 16 vCPUs (AMD EPYC, Intel Xeon).", "HSE06 band edges of a bulk crystal in our DFT code, 2 runs (2 to 8 atoms): 6 to 8 s each on 16 vCPUs (AMD EPYC, Intel Xeon).", "r²SCAN+rVV10 relaxation of a slab in our DFT code, 3 runs (80 to 192 atoms): 65 to 2,194 s each on 16 vCPUs (AMD EPYC, Intel Xeon).", "r²SCAN+rVV10 single point of a slab in our DFT code, 3 runs (80 to 192 atoms): 49 to 395 s each on 16 vCPUs (Intel Xeon)."]}